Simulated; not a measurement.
{"film": "amorphous In–Ga oxide (In:Ga = 1:5)", "defect": "one added Cl", "series": "Added Cl atoms in amorphous In–Ga oxide (In:Ga = 1:5), from site to site", "method": "Plane-wave PAW DFT in our DFT code, at the one k-point (¼, ¼, ¼) and at the film's own fixed lattice. r²SCAN found the structures, with the middle of a smooth cutoff at 330 eV in the searches and then at 540 eV. HSE06, DD-PBE0 and HISS are single points at those structures, at 510 eV. DD-PBE0 has 1/ε∞ = 0.298 of exact exchange, by the film's calculated ε∞, and HISS is a double range-separated hybrid. An even number of electrons was relaxed without spin, and then tested for a lower magnetic state in r²SCAN, but not in the hybrids. \"HSE06, relaxed\" is no single point, but has each structure converged again in HSE06. At each charge DFT relaxed starting structures about the site. Where a first round of those gave a form of the wanted sort, with an even number of electrons, a learned potential proposed more. The lowest form of that sort was taken, which needn't be the lowest in the cell. Where hops were searched, it then settled, step by step, into any lower minimum that it reaches with its charge kept, either over less than 0.2 eV or, if that minimum is no hop away, by a way no higher than its lowest hop. The film wasn't annealed about it. Only the ion Cl⁻ was searched, between the film's atoms or in the place of an O that it pushes out. The first starts lay within about 3.5 Å of the chosen O, and were followed wherever they relaxed to. A hop moves the defect by over 1.5 Å, or changes which anions are bonded to each other. It keeps its charge all the way, and in r²SCAN has a barrier back of at least 0.15 eV. Ways on which the charge leaves for a band weren't aimed at, and don't count. A move of under 2.5 Å counts only if the ion both loses a metal and gains one. Changing places with an O was hardly searched. A hop may only cross the void that it's in, and leaving that can take several times as much, so the lowest doesn't show how mobile it is. A hop's barrier is r²SCAN's highest saddle over the start, with no zero-point energy or correction for images. Where it has several, those within 0.1 eV of that one were tested too, and some lower ones, as where its prefactor is large. Its rate adds the waiting time over any of them that lengthens the wait by a quarter or more in some method. An untested one may still be the slowest. A rate is along that one way, and counts no time in any minimum but the start. A hop's end may fall further. A single hop may be undone, so these aren't the activation energies of diffusion. Climbing-image nudged elastic bands (NEBs) ran towards the likeliest neighbouring minima. A saddle was sought at each hump, and any that converged was relaxed down both sides, until saddles, or NEBs with no hump, joined the two ends, or a few rounds had run. The lowest hops found are given, with each sort of end in turn. Rates are from harmonic transition-state theory with quantum modes and no thermal expansion, times Skodje and Truhlar's tunnelling factor for a parabolic barrier. A prefactor is one saddle's rate divided by exp(−barrier/kT), so it includes the zero-point energy, which the barrier leaves out. Every method's rate has r²SCAN's prefactor, in which any other mode within 15 cm⁻¹ of zero counts as 15. The modes are the whole cell's, at the lower cutoff. Structures and charges are r²SCAN's. A way that was still unjoined after a few rounds of NEBs was dropped, unless those put it under every joined hop, in which case more were run. In, Ga and Zn count as bonded to O, F or N within 2.65, 2.35 and 2.5 Å, and to Cl within 0.35 more. Two anions are bonded within 2.1 Å, or 2.3 with Cl. A metal's count of O leaves out an added O₂. Its bond to O is broken or made if it passes that length by 0.15 Å on both sides.", "film's_making": "The film is modelled by 8 cubic, periodic and stoichiometric cells of 180 atoms, with no surface and no hydrogen of their own. A learned potential cooled each from a melt, at 10 K/ps from 1,900 to 700 K, at no pressure. r²SCAN relaxed the cells to zero pressure, though a cube keeps a shear stress of about 1 GPa, and aged them: it put a vacancy (neutral, and +2) or a proton at each O, or a hydride beside each metal atom, relaxed, undid that and relaxed again, and kept any form that was over 0.04 eV lower with no O–O or metal–metal bond. A wider search can still find lower ones. A sputtered or ALD film isn't made so, and its structure may differ.", "known_errors": "At 14 sites of seven such defects in two compositions, r²SCAN's search was repeated with about twice the starts and paths. Two, of F and Cl in an O's place, found lower starts and hadn't ended. Of the others' 14 lowest barriers, eight stayed within 0.05 eV, and six fell, by 3 to 23%, so a lower hop is often missed. Converged again in cells four times as large, in r²SCAN at the lower cutoff, 13 barriers moved by 0.06 eV (root mean square; 4% of their mean), and one of them by about 20%. Another, which moves 26 atoms, didn't converge there. At the same structures, 94 r²SCAN barriers, none of them O₂'s, differed in VASP by 0.05 eV (root mean square; 4% of their mean), and the oxide ion's by 9%. Against the RPA at the same structures, 131 barriers of F, Cl, N₂ and the oxide ion differed by 8% in r²SCAN, 4% in HSE06, 5% in DD-PBE0 and 14% in HISS (root mean squares, over their mean of 1.3 eV). These defects' prefactors weren't tested, and nor was the harmonic approximation.", "lab_check": "We know of no measured barrier or rate that is surely this defect's, so these values are unchecked.", "cell": {"atoms": "In12 Ga60 O108", "side_Å": 12.94, "film's_density_g/cm³": 5.5}, "site": "cell 7, site 94, an O that was chosen at random, apart from its cell's others", "charges": [{"charge": "−1", "start": {"it_is": "a chloride ion", "its_anions": [{"atom": "Cl", "its_metals_(and_how_many_O_each_has)": "Ga at 2.28 Å (3 O), Ga at 2.52 Å (4 O)", "Bader_charge_e": -0.65}]}, "search": "46 relaxations at neighbouring places, 81 NEBs and 60 saddles, some of which may be the same", "hops": [{"hop": "Cl moves to another place", "its_move_Å": 3.43, "its_metals": {"kept": "none", "lost": "Ga2", "gained": "Ga3"}, "saddles_on_the_way": 5, "film's_change": {"furthest_move": "Cl by 3.43 Å", "move_over_0.5_Å": "1 Cl, 5 O, 4 Ga and 1 In", "bonds_broken": "1 In–O and 8 Ga–O", "bonds_made": "3 In–O and 5 Ga–O"}, "saddle": {"its_unstable_mode_moves_most": "Cl", "its_anions": [{"atom": "Cl", "its_metals_(and_how_many_O_each_has)": "Ga at 2.24 Å (4 O), Ga at 2.66 Å (4 O)", "Bader_charge_e": -0.65}], "atoms_within_3.5_Å_of_the_moving_Cl_xyz": "Cl 0.00 0.00 0.00; Ga 1.85 1.08 -0.65; Ga 1.52 -1.64 1.44; O 2.61 -0.61 0.24; O -2.09 1.67 0.44; O 0.88 2.59 -0.03; O -1.76 -1.21 1.78; Ga -1.21 -2.47 0.54; O 0.57 -2.76 0.27; Ga -0.94 2.52 -1.01; O -2.31 -1.61 -0.74; O -0.74 1.08 -2.63; O -0.11 -1.97 -2.37; Ga -1.36 -0.66 -2.69; Ga 1.44 -2.61 -1.51; O 0.63 -1.38 3.03; Ga -1.74 2.02 2.21", "imaginary_wavenumber_cm⁻¹": 50}, "end": {"it_is": "a chloride ion", "its_anions": [{"atom": "Cl", "its_metals_(and_how_many_O_each_has)": "Ga at 2.32 Å (4 O), Ga at 2.36 Å (4 O), Ga at 2.47 Å (5 O)", "Bader_charge_e": -0.64}]}, "end_over_the_start_eV": {"r²SCAN": 1.05, "HSE06": 0.92, "DD-PBE0": 0.84, "HISS": 0.69, "HSE06, relaxed": 0.92}, "barrier_eV": {"r²SCAN": 1.9, "HSE06": 1.75, "DD-PBE0": 1.69, "HISS": 1.61, "HSE06, relaxed": 1.76}, "barrier's_range_across_methods": {"eV": 0.29, "percent_of_their_mean": 17}, "zero-point_change_eV": 0.07, "rates": {"100 °C": {"prefactor_THz": 2.4, "log10_of_the_rate_per_second": {"r²SCAN": -13.3, "HSE06": -11.3, "DD-PBE0": -10.5, "HISS": -9.3, "HSE06, relaxed": -11.4}, "range_in_decades": 4.0}, "250 °C": {"prefactor_THz": 3.8, "log10_of_the_rate_per_second": {"r²SCAN": -5.7, "HSE06": -4.3, "DD-PBE0": -3.7, "HISS": -2.9, "HSE06, relaxed": -4.4}, "range_in_decades": 2.8}, "400 °C": {"prefactor_THz": 4.8, "log10_of_the_rate_per_second": {"r²SCAN": -1.6, "HSE06": -0.4, "DD-PBE0": 0.0, "HISS": 0.6, "HSE06, relaxed": -0.5}, "range_in_decades": 2.2}}}, {"hop": "Cl moves to another place", "its_move_Å": 3.24, "its_metals": {"kept": "Ga", "lost": "Ga", "gained": "Ga"}, "saddles_on_the_way": 3, "film's_change": {"furthest_move": "Cl by 3.24 Å", "move_over_0.5_Å": "1 Cl, 3 O and 3 Ga", "bonds_broken": "5 Ga–O", "bonds_made": "1 In–O and 4 Ga–O"}, "saddle": {"its_unstable_mode_moves_most": "Cl", "its_anions": [{"atom": "Cl", "its_metals_(and_how_many_O_each_has)": "Ga at 2.16 Å (3 O), Ga at 2.34 Å (4 O), Ga at 2.65 Å (5 O)", "Bader_charge_e": -0.65}], "atoms_within_3.5_Å_of_the_moving_Cl_xyz": "Cl 0.00 0.00 0.00; Ga 1.23 -0.66 -1.65; Ga -2.12 0.07 0.97; O 2.21 0.90 1.03; O -0.92 -0.16 2.46; Ga 0.98 0.37 2.44; O -2.51 -0.05 -0.88; O -0.08 -1.43 -2.66; Ga -1.82 -1.26 -2.10; O 2.69 -1.28 -0.78; O 1.72 0.84 -2.54; O -2.46 1.94 0.94; O 0.43 2.23 2.36", "imaginary_wavenumber_cm⁻¹": 118}, "end": {"it_is": "a chloride ion", "its_anions": [{"atom": "Cl", "its_metals_(and_how_many_O_each_has)": "Ga at 2.32 Å (4 O), Ga at 2.44 Å (4 O)", "Bader_charge_e": -0.64}]}, "end_over_the_start_eV": {"r²SCAN": 0.21, "HSE06": 0.13, "DD-PBE0": 0.07, "HISS": -0.04, "HSE06, relaxed": 0.13}, "barrier_eV": {"r²SCAN": 2.2, "HSE06": 2.02, "DD-PBE0": 1.91, "HISS": 1.71, "HSE06, relaxed": 2.03}, "barrier's_range_across_methods": {"eV": 0.48, "percent_of_their_mean": 25}, "zero-point_change_eV": 0.13, "rates": {"100 °C": {"prefactor_THz": 0.018, "log10_of_the_rate_per_second": {"r²SCAN": -19.4, "HSE06": -17.1, "DD-PBE0": -15.5, "HISS": -12.9, "HSE06, relaxed": -17.2}, "range_in_decades": 6.5}, "250 °C": {"prefactor_THz": 0.038, "log10_of_the_rate_per_second": {"r²SCAN": -10.6, "HSE06": -8.9, "DD-PBE0": -7.8, "HISS": -5.9, "HSE06, relaxed": -9.0}, "range_in_decades": 4.7}, "400 °C": {"prefactor_THz": 0.052, "log10_of_the_rate_per_second": {"r²SCAN": -5.7, "HSE06": -4.4, "DD-PBE0": -3.6, "HISS": -2.1, "HSE06, relaxed": -4.5}, "range_in_decades": 3.6}}}], "barriers_of_the_other_hops_that_were_found,_in_r²SCAN_at_the_lower_cutoff_eV": [2.32, 2.39, 2.47, 2.6, 3.24], "notes": ["While its hops were searched, it settled 0.13 eV under the first search's lowest form, in r²SCAN, and they start from there.", "r²SCAN's search also met a minimum 0.68 eV under the start, with the defect 5.1 Å away and 10 of the atoms moved by over 0.5 Å."]}], "note_on_the_runs": "A run of rough relaxations has up to four, with the time of all and the steps of the longest.", "run_times": ["rough r²SCAN relaxations of a search, in our DFT code, 13 runs (181 atoms): 183 to 980 s each on 4 vCPUs (AMD EPYC, AMD EPYC 9755, Intel Xeon).", "rough r²SCAN bands, with their saddles and descents, in our DFT code, 81 runs (181 atoms): 250 to 4,847 s each on 4 vCPUs (AMD EPYC, AMD EPYC 9755, Intel Xeon).", "r²SCAN saddle search and single point, in our DFT code, 2 runs (181 atoms): 240 to 241 s each on 8 vCPUs (AMD EPYC).", "single points in HSE06, DD-PBE0, HISS, with the search for lower states, in our DFT code, 4 runs (181 atoms): 39 to 41 s each on one H100.", "HSE06 saddle search and single point, in our DFT code, 2 runs (181 atoms): 26 to 30 s each on one H100.", "r²SCAN relaxation and single point, in our DFT code, 2 runs (181 atoms): 197 to 261 s each on 8 vCPUs (AMD EPYC, AMD EPYC 9755).", "HSE06 relaxation and single point, in our DFT code, 2 runs (181 atoms): 23 s each on one H100.", "the whole cell's rough r²SCAN force constants, by finite differences, in our DFT code, 4 runs (181 atoms): 205 to 265 s each on one H100.", "single points in r²SCAN, HSE06, DD-PBE0, HISS, with the search for lower states, in our DFT code, 2 runs (181 atoms): 46 to 50 s each on one H100."]}